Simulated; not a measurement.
{"formula": "ZnP2N4", "space_group": "R-3", "property": "band gap", "method": {"name": "HSE06, without phonons or spin–orbit coupling, but for the values that name the coupling", "program": "dft"}, "notes": ["HSE06's band edges were sought on its k-mesh, at points where the ground state's bands lie at or near their edges, and where its own levels pointed to a narrower gap. So a place that symmetry doesn't fix is usually taken from those bands, and is only rough.", "Coordinates of k are in the reciprocal axes of the conventional cell."], "structure": {"cell": {"a": 13.271, "c": 8.724}, "sites": [["Zn", "18f", 0.0179, 0.2123, 0.2548], ["P", "18f", 0.004, 0.2024, 0.9173], ["P", "18f", 0.0223, 0.2147, 0.584], ["N", "18f", 0.0031, 0.6509, 0.7524], ["N", "18f", 0.0613, 0.194, 0.7537], ["N", "18f", 0.0886, 0.2122, 0.0568], ["N", "18f", 0.1069, 0.2172, 0.4462]], "relaxed_in": "r²SCAN", "starting_structure": "a guess, made by putting other elements into another crystal's structure, and relaxing or resizing it with learned potentials"}, "values": {"band_gap_eV": 5.92, "gap_type": "indirect", "valence_top_at": "near k = (0.07, −0.03, 0.7)", "conduction_bottom_at": "near k = (0.07, 0.67, 0.2)", "least_direct_gap_eV": 6.0, "least_direct_gap_at": "zone-boundary point k = (0.5, 0.5, 0)", "band_gap_with_spin_orbit_eV": 5.91}, "ground_state": {"method": "r²SCAN", "program": "dft", "energy_above_hull_meV_per_atom": 0, "band_gap_eV": 4.98, "magnetic_order": "none"}, "notes_on_the_results": {"notes": ["The gap with spin–orbit coupling is HSE06's, less the 0.01 eV that the coupling takes from the gap in r²SCAN on this structure."], "on_the_method": {"known_error": "In our tests on crystals other than halides to which it gave 4 to 6 eV, HSE06 missed 14 measured band gaps by 0.4 eV on average, nearly always too narrow, and 28 edges of absorption by as much, either way."}}, "run_times": {"this_property": ["HSE06 single point with band energies (42 atoms, 3×3×3 k-mesh, bands at 5 k-points): 61 s on 16 vCPUs (AMD EPYC).", "r²SCAN+SOC single point with band energies (42 atoms, 3×3×3 k-mesh, with a search for the band edges over many further k-points): 30 s on 16 vCPUs (AMD EPYC).", "Together these used 24 vCPU-minutes.", "Of these, the runs added for a study of the band edges with spin–orbit coupling (methods run: r²SCAN+SOC) used 8.0 vCPU-minutes.", "A calculation may also rest on runs that weren't added for it."]}}